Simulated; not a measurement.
{"series": "Adsorption of N2O on β-Ga₂O₃(010)", "what_changes": "how the surface is ended", "about": "These values are gathered from the members' own records, and the series may have further members that aren't given here. A pair of members is compared in the methods that have both. The methods disagree on it if two put it in opposite orders, each by more than any stated margin, and it's otherwise too close to tell if one is within that margin. Signs are counted likewise. A percentage is null where the mean size is within the margin. Agreement between methods doesn't show that they're right.", "quantities": [{"quantity": "adsorption energy, in eV", "methods_and_checks": ["Plane-wave PAW DFT, with one adsorbate in a periodic slab's cell. A learned potential proposed the poses, r²SCAN+rVV10 relaxed the best, and the other functionals took its lowest structure, which they relaxed again on metals and left as it was elsewhere, so another form may be lower in them. Each value is for the lowest structure found in which the adsorbate stays whole, counted from the clean slab and the free adsorbate, and is negative for binding. A member that reacted in every start, or in effect in its lowest structure, is missing. Reactions weren't searched for and no barrier was calculated, so a member with no remark on a lower product may be only metastable too. Members can also differ in their cell, as each one's coverage shows, and unlike surfaces in their slab's thickness and in how fully they're ended."], "members": [{"member": "bare β-Ga₂O₃(010)", "note": "0.7 per nm²; N bonded to the surface's Ga at 2.17 Å; counted from a metastable form of the clean slab", "r²SCAN+rVV10": -0.7, "rev-vdW-DF2": -0.52, "RPBE-D3": -0.4, "HSE06-D3": -0.6, "ωB97M-V": -0.62}, {"member": "fluorinated β-Ga₂O₃(010), with 2.9 terminal F and 8.7 bridging F per nm²", "note": "0.7 per nm²; O bonded to the surface's Ga at 2.14 Å; counted from a metastable form of the clean slab; its class is unchecked against measurements", "r²SCAN+rVV10": -0.67, "rev-vdW-DF2": -0.45, "RPBE-D3": -0.27, "HSE06-D3": -0.55, "ωB97M-V": -0.71}, {"member": "hydroxylated β-Ga₂O₃(010), with 5.8 terminal OH and 5.8 bridging OH per nm²", "note": "0.7 per nm²; no bond to the surface; counted from a metastable form of the clean slab; its class is unchecked against measurements", "r²SCAN+rVV10": -0.41, "rev-vdW-DF2": -0.28, "RPBE-D3": -0.25, "HSE06-D3": -0.31, "ωB97M-V": -0.41}], "agreement": {"margin": 0.05, "all methods": {"on_each_member's_sign": {"agree": 3, "disagree": 0}, "on_each_pair's_order": {"agree": 1, "disagree": 1, "too_close_to_tell": 1}}, "rev-vdW-DF2 against r²SCAN+rVV10": {"on_each_member's_sign": {"agree": 3, "disagree": 0}, "on_each_pair's_order": {"agree": 2, "disagree": 0, "too_close_to_tell": 1}, "mean_difference": 0.177, "mean_absolute_difference_as_percent_of_the_mean_size": 29.8, "mean_absolute_difference_in_changes_between_members_as_percent_of_their_mean_size": 31.0}, "RPBE-D3 against r²SCAN+rVV10": {"on_each_member's_sign": {"agree": 3, "disagree": 0}, "on_each_pair's_order": {"agree": 1, "disagree": 0, "too_close_to_tell": 2}, "mean_difference": 0.287, "mean_absolute_difference_as_percent_of_the_mean_size": 48.3, "mean_absolute_difference_in_changes_between_members_as_percent_of_their_mean_size": 82.8}, "HSE06-D3 against r²SCAN+rVV10": {"on_each_member's_sign": {"agree": 3, "disagree": 0}, "on_each_pair's_order": {"agree": 2, "disagree": 0, "too_close_to_tell": 1}, "mean_difference": 0.107, "mean_absolute_difference_as_percent_of_the_mean_size": 18.0, "mean_absolute_difference_in_changes_between_members_as_percent_of_their_mean_size": 6.9}, "ωB97M-V against r²SCAN+rVV10": {"on_each_member's_sign": {"agree": 3, "disagree": 0}, "on_each_pair's_order": {"agree": 2, "disagree": 0, "too_close_to_tell": 1}, "mean_difference": 0.0133, "mean_absolute_difference_as_percent_of_the_mean_size": 6.7, "mean_absolute_difference_in_changes_between_members_as_percent_of_their_mean_size": 41.4}}}]}